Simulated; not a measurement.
{"series": "Diffusion of As in place of Si, with one Si vacancy, at charge 0, along grain boundaries of Si (diamond)", "what_changes": "the boundary", "about": "These values are gathered from the members' own records, and the series may have further members that aren't given here. A pair of members is compared in the methods that have both. The methods disagree on it if two put it in opposite orders, each by more than any stated margin, and it's otherwise too close to tell if one is within that margin. Signs are counted likewise. A percentage is null where the mean size is within the margin. Agreement between methods doesn't show that they're right.", "quantities": [{"quantity": "migration barrier in the easiest direction, in eV", "methods_and_checks": ["r²SCAN forms and saddles in the DFT code, from a learned potential's search, with the other methods as single points on those structures, scaled to their own lattices. They're at 0 K, with one defect in a small periodic cell. Each migration barrier counts from the lowest state in its own cell, so a boundary that binds the mover can have a higher one than the crystal and still carry more. A migration barrier leaves out the cost of forming the defect. A charged cell has no correction for its images. DD-PBE0 is a dielectric-dependent hybrid, whose share of exact exchange, 0.085, is one over r²SCAN's electronic permittivity of the host. Too few measurements could be compared to pass or fail our migration barriers in semiconductors. The mean error of r²SCAN was 1.39 eV for 5 activation energies of guests in polycrystalline Si, two of them of one guest (51% of their size, with 4 of ours too low). A dopant's measured one includes the cost of forming the defect that carries it, which a migration barrier doesn't. Counted instead from the dopant on its site, as we did only afterwards, As's two values are 30 and 33% too low."], "members": [{"member": "Σ3 (111)[1-10] symmetric tilt boundary", "r²SCAN": 1.17, "HSE06": 1.13, "DD-PBE0": 1.07, "PBEsol": 0.76}, {"member": "Σ9 (221)[1-10] symmetric tilt boundary", "note": "For As in place of Si, with one Si vacancy, at the boundary: the final single point at its highest point along [1-10] may be in another electronic state than the one that was relaxed, or differ by its mesh. Its largest force is 0.05 eV/Å.", "r²SCAN": 1.43, "HSE06": 1.49, "DD-PBE0": 1.42, "PBEsol": 1.41}, {"member": "Σ19 (331)[1-10] symmetric tilt boundary", "note": "For As in place of Si, with one Si vacancy, at the boundary: in DD-PBE0, the program doubts its electronic state at its highest point along [1-10].", "r²SCAN": 1.77, "HSE06": 1.96, "DD-PBE0": 1.68, "PBEsol": 1.42}, {"member": "Σ5 (310)[001] symmetric tilt boundary", "r²SCAN": 2.31, "HSE06": 2.46, "DD-PBE0": 2.14, "PBEsol": 1.8}, {"member": "Σ5 (210)[001] symmetric tilt boundary", "r²SCAN": 1.91, "HSE06": 1.95, "DD-PBE0": 1.77, "PBEsol": 1.37}, {"member": "Σ3 (112)[1-10] symmetric tilt boundary", "HSE06": 2.07}, {"member": "Σ11 (332)[1-10] symmetric tilt boundary", "r²SCAN": 1.84, "HSE06": 1.91, "DD-PBE0": 1.7, "PBEsol": 1.3}, {"member": "Σ9 (114)[1-10] symmetric tilt boundary"}, {"member": "Σ11 (113)[1-10] symmetric tilt boundary", "r²SCAN": 2.14, "HSE06": 2.24, "DD-PBE0": 2.02, "PBEsol": 1.82}, {"member": "Σ13 (510)[001] symmetric tilt boundary", "note": "The migration barrier in the easiest direction may be too high, as a route that might be lower wasn't finished.", "r²SCAN": 2.63, "HSE06": 2.68, "DD-PBE0": 2.49, "PBEsol": 2.2}, {"member": "Σ7 (321)[-111] symmetric tilt boundary", "r²SCAN": 2.82, "HSE06": 2.81, "DD-PBE0": 2.58, "PBEsol": 2.28}, {"member": "Σ5 (001) twist boundary", "note": "For As in place of Si, with one Si vacancy, at the boundary: the final single point at its highest point along [310] may be in another electronic state than the one that was relaxed, or differ by its mesh. Its largest force is 0.01 eV/Å.", "r²SCAN": 2.19, "HSE06": 2.21, "DD-PBE0": 2.04, "PBEsol": 1.75}]}, {"quantity": "segregation energy of the lowest state, in eV (negative where it's bound)", "methods_and_checks": ["r²SCAN forms and saddles in the DFT code, from a learned potential's search, with the other methods as single points on those structures, scaled to their own lattices. They're at 0 K, with one defect in a small periodic cell. Each migration barrier counts from the lowest state in its own cell, so a boundary that binds the mover can have a higher one than the crystal and still carry more. A migration barrier leaves out the cost of forming the defect. A charged cell has no correction for its images. DD-PBE0 is a dielectric-dependent hybrid, whose share of exact exchange, 0.085, is one over r²SCAN's electronic permittivity of the host. Too few measurements could be compared to pass or fail our migration barriers in semiconductors. The mean error of r²SCAN was 1.39 eV for 5 activation energies of guests in polycrystalline Si, two of them of one guest (51% of their size, with 4 of ours too low). A dopant's measured one includes the cost of forming the defect that carries it, which a migration barrier doesn't. Counted instead from the dopant on its site, as we did only afterwards, As's two values are 30 and 33% too low."], "members": [{"member": "Σ3 (111)[1-10] symmetric tilt boundary", "r²SCAN": -0.12, "HSE06": -0.02, "DD-PBE0": -0.12, "PBEsol": -0.14}, {"member": "Σ9 (221)[1-10] symmetric tilt boundary", "note": "For As in place of Si, with one Si vacancy, at the boundary: the final single point at its highest point along [1-10] may be in another electronic state than the one that was relaxed, or differ by its mesh. Its largest force is 0.05 eV/Å.", "r²SCAN": -0.52, "HSE06": -0.49, "DD-PBE0": -0.52, "PBEsol": -0.6}, {"member": "Σ19 (331)[1-10] symmetric tilt boundary", "note": "For As in place of Si, with one Si vacancy, at the boundary: in DD-PBE0, the program doubts its electronic state at its highest point along [1-10].", "r²SCAN": -0.99, "HSE06": -1.08, "DD-PBE0": -0.98, "PBEsol": -0.93}, {"member": "Σ5 (310)[001] symmetric tilt boundary", "r²SCAN": -1.07, "HSE06": -1.13, "DD-PBE0": -1.01, "PBEsol": -0.83}, {"member": "Σ5 (210)[001] symmetric tilt boundary", "r²SCAN": -1.19, "HSE06": -1.27, "DD-PBE0": -1.16, "PBEsol": -0.98}, {"member": "Σ3 (112)[1-10] symmetric tilt boundary", "r²SCAN": -0.78, "HSE06": -0.84, "DD-PBE0": -0.76, "PBEsol": -0.66}, {"member": "Σ11 (332)[1-10] symmetric tilt boundary", "r²SCAN": -1.26, "HSE06": -1.34, "DD-PBE0": -1.22, "PBEsol": -1.11}, {"member": "Σ9 (114)[1-10] symmetric tilt boundary"}, {"member": "Σ11 (113)[1-10] symmetric tilt boundary", "HSE06": -0.9, "DD-PBE0": -0.8, "PBEsol": -0.62}, {"member": "Σ13 (510)[001] symmetric tilt boundary", "note": "The migration barrier in the easiest direction may be too high, as a route that might be lower wasn't finished.", "r²SCAN": -1.36, "HSE06": -1.43, "DD-PBE0": -1.33, "PBEsol": -1.17}, {"member": "Σ7 (321)[-111] symmetric tilt boundary", "r²SCAN": -2.44, "HSE06": -2.52, "DD-PBE0": -2.31, "PBEsol": -2.12}, {"member": "Σ5 (001) twist boundary", "note": "For As in place of Si, with one Si vacancy, at the boundary: the final single point at its highest point along [310] may be in another electronic state than the one that was relaxed, or differ by its mesh. Its largest force is 0.01 eV/Å.", "r²SCAN": -2.06, "HSE06": -2.15, "DD-PBE0": -1.98, "PBEsol": -1.75}]}, {"quantity": "migration barrier in the easiest direction less the perfect crystal's, in eV", "methods_and_checks": ["r²SCAN forms and saddles in the DFT code, from a learned potential's search, with the other methods as single points on those structures, scaled to their own lattices. They're at 0 K, with one defect in a small periodic cell. Each migration barrier counts from the lowest state in its own cell, so a boundary that binds the mover can have a higher one than the crystal and still carry more. A migration barrier leaves out the cost of forming the defect. A charged cell has no correction for its images. DD-PBE0 is a dielectric-dependent hybrid, whose share of exact exchange, 0.085, is one over r²SCAN's electronic permittivity of the host. Too few measurements could be compared to pass or fail our migration barriers in semiconductors. The mean error of r²SCAN was 1.39 eV for 5 activation energies of guests in polycrystalline Si, two of them of one guest (51% of their size, with 4 of ours too low). A dopant's measured one includes the cost of forming the defect that carries it, which a migration barrier doesn't. Counted instead from the dopant on its site, as we did only afterwards, As's two values are 30 and 33% too low."], "members": [{"member": "Σ3 (111)[1-10] symmetric tilt boundary", "r²SCAN": 0.03, "HSE06": -0.05, "DD-PBE0": -0.04, "PBEsol": -0.21}, {"member": "Σ9 (221)[1-10] symmetric tilt boundary", "note": "For As in place of Si, with one Si vacancy, at the boundary: the final single point at its highest point along [1-10] may be in another electronic state than the one that was relaxed, or differ by its mesh. Its largest force is 0.05 eV/Å.", "r²SCAN": 0.29, "HSE06": 0.32, "DD-PBE0": 0.31, "PBEsol": 0.45}, {"member": "Σ19 (331)[1-10] symmetric tilt boundary", "note": "For As in place of Si, with one Si vacancy, at the boundary: in DD-PBE0, the program doubts its electronic state at its highest point along [1-10].", "r²SCAN": 0.63, "DD-PBE0": 0.58, "PBEsol": 0.45}, {"member": "Σ5 (310)[001] symmetric tilt boundary", "r²SCAN": 1.17, "HSE06": 1.29, "DD-PBE0": 1.03, "PBEsol": 0.83}, {"member": "Σ5 (210)[001] symmetric tilt boundary", "r²SCAN": 0.77, "HSE06": 0.78, "DD-PBE0": 0.66, "PBEsol": 0.4}, {"member": "Σ3 (112)[1-10] symmetric tilt boundary", "HSE06": 0.9}, {"member": "Σ11 (332)[1-10] symmetric tilt boundary", "r²SCAN": 0.71, "HSE06": 0.74, "DD-PBE0": 0.6, "PBEsol": 0.33}, {"member": "Σ9 (114)[1-10] symmetric tilt boundary"}, {"member": "Σ11 (113)[1-10] symmetric tilt boundary", "r²SCAN": 1.0, "HSE06": 1.07, "DD-PBE0": 0.91}, {"member": "Σ13 (510)[001] symmetric tilt boundary", "note": "The migration barrier in the easiest direction may be too high, as a route that might be lower wasn't finished.", "r²SCAN": 1.49, "HSE06": 1.51, "PBEsol": 1.23}, {"member": "Σ7 (321)[-111] symmetric tilt boundary", "r²SCAN": 1.68, "HSE06": 1.63, "DD-PBE0": 1.47, "PBEsol": 1.32}, {"member": "Σ5 (001) twist boundary", "note": "For As in place of Si, with one Si vacancy, at the boundary: the final single point at its highest point along [310] may be in another electronic state than the one that was relaxed, or differ by its mesh. Its largest force is 0.01 eV/Å.", "r²SCAN": 1.05, "HSE06": 1.04, "DD-PBE0": 0.94}]}, {"quantity": "activation energy of that mover's dilute flux in the easiest direction less the perfect crystal's, in eV (with the segregation energy counted)", "methods_and_checks": ["r²SCAN forms and saddles in the DFT code, from a learned potential's search, with the other methods as single points on those structures, scaled to their own lattices. They're at 0 K, with one defect in a small periodic cell. Each migration barrier counts from the lowest state in its own cell, so a boundary that binds the mover can have a higher one than the crystal and still carry more. A migration barrier leaves out the cost of forming the defect. A charged cell has no correction for its images. DD-PBE0 is a dielectric-dependent hybrid, whose share of exact exchange, 0.085, is one over r²SCAN's electronic permittivity of the host. Too few measurements could be compared to pass or fail our migration barriers in semiconductors. The mean error of r²SCAN was 1.39 eV for 5 activation energies of guests in polycrystalline Si, two of them of one guest (51% of their size, with 4 of ours too low). A dopant's measured one includes the cost of forming the defect that carries it, which a migration barrier doesn't. Counted instead from the dopant on its site, as we did only afterwards, As's two values are 30 and 33% too low."], "members": [{"member": "Σ3 (111)[1-10] symmetric tilt boundary", "r²SCAN": -0.09, "HSE06": -0.07, "PBEsol": -0.34}, {"member": "Σ9 (221)[1-10] symmetric tilt boundary", "note": "For As in place of Si, with one Si vacancy, at the boundary: the final single point at its highest point along [1-10] may be in another electronic state than the one that was relaxed, or differ by its mesh. Its largest force is 0.05 eV/Å.", "HSE06": -0.18, "DD-PBE0": -0.21, "PBEsol": -0.15}, {"member": "Σ19 (331)[1-10] symmetric tilt boundary", "note": "For As in place of Si, with one Si vacancy, at the boundary: in DD-PBE0, the program doubts its electronic state at its highest point along [1-10].", "r²SCAN": -0.36, "HSE06": -0.29, "DD-PBE0": -0.4, "PBEsol": -0.48}, {"member": "Σ5 (310)[001] symmetric tilt boundary", "r²SCAN": 0.1, "DD-PBE0": 0.02, "PBEsol": 0.01}, {"member": "Σ5 (210)[001] symmetric tilt boundary", "r²SCAN": -0.42, "HSE06": -0.49, "DD-PBE0": -0.49, "PBEsol": -0.58}, {"member": "Σ3 (112)[1-10] symmetric tilt boundary", "r²SCAN": 0.02, "HSE06": 0.06, "DD-PBE0": 0.04}, {"member": "Σ11 (332)[1-10] symmetric tilt boundary", "r²SCAN": -0.55, "HSE06": -0.61, "DD-PBE0": -0.62}, {"member": "Σ9 (114)[1-10] symmetric tilt boundary", "r²SCAN": -0.09, "HSE06": -0.22, "DD-PBE0": -0.33, "PBEsol": -0.34}, {"member": "Σ11 (113)[1-10] symmetric tilt boundary", "r²SCAN": 0.11, "HSE06": 0.17, "DD-PBE0": 0.11}, {"member": "Σ13 (510)[001] symmetric tilt boundary", "note": "The migration barrier in the easiest direction may be too high, as a route that might be lower wasn't finished.", "r²SCAN": 0.13, "HSE06": 0.07, "DD-PBE0": 0.05, "PBEsol": 0.06}, {"member": "Σ7 (321)[-111] symmetric tilt boundary", "r²SCAN": -0.76, "HSE06": -0.88, "DD-PBE0": -0.84, "PBEsol": -0.81}, {"member": "Σ5 (001) twist boundary", "note": "For As in place of Si, with one Si vacancy, at the boundary: the final single point at its highest point along [310] may be in another electronic state than the one that was relaxed, or differ by its mesh. Its largest force is 0.01 eV/Å.", "r²SCAN": -1.0, "HSE06": -1.11, "DD-PBE0": -1.04, "PBEsol": -0.96}]}]}